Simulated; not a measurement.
{"reaction": "WO(CH3O)Cl3 + CH3OH → WO(CH3O)2Cl2 + HCl", "what": "Protolysis in the gas: the CH3O of CH3OH takes the place of Cl on W, and that leaves with its H.", "about": "One reaction of two uncharged molecules in the gas. The first is a precursor for atomic layer or chemical vapour deposition, a fragment of one or the product of its earlier exchanges, and the other a co-reactant, etchant, by-product or radical that it may meet. Such reactions run where doses overlap, and are only analogues of those on a surface. The reaction was listed by rule, so the same pair may react faster in another way, and its molecules may never have been made. Each is taken as a monomer, though some, such as BH3 and many of Al's, dimerise. Formulas show which atoms are joined, and no multiple bonds.", "method": {"program": "PySCF 2.15.1, in Gaussian basis sets with density fitting. Elements beyond Kr have scalar-relativistic core potentials, and lighter ones no relativity.", "search": "The learned potential OrbMol-v2 searched each molecule's shapes, conformers and spins. It sought the path from random guesses with the bonds half made, and by drawing the free molecules together, and followed each saddle down on both sides. Isomers of one complex are taken to interconvert freely.", "structures": "The lowest few forms of each molecule and the lowest path's saddles were relaxed in ωB97X-D3(BJ), in def2-TZVP with def2-SVP on C and H. So were that path's intermediates, and the reactants' complex and the deepest one where the potential binds them by over 34 kJ/mol, in one whole spin. That functional also gave the harmonic vibrations (by finite differences), the dipoles, the Mayer bond orders and the Hirshfeld charges, whose free atoms are spherical, spin-restricted Hartree–Fock ones.", "energies": "Single points on those structures in def2-TZVPD, with no counterpoise correction. ωB97M-V is the main method, and each molecule has the spin that is lowest in it. Open shells are unrestricted, and so is a singlet saddle, pair's complex or molecule with a partly filled d shell, where ωB97X-D3(BJ) finds that lower. Those states were tested for stability only in that functional, from which the others start. The d⁰ molecules of Cr, Ru and Os were tested too, unless a doubt says otherwise, but are taken as open shells only where all four functionals prefer that by 8 kJ/mol or more, since exact exchange favours it. Other singlet molecules are restricted and untested. r²SCAN has no exact exchange, and usually puts barriers too low. Spin–orbit coupling is left out, but for the levels of free O, OH and halogen atoms, which are from separate first-order PBE0 runs in our DFT code.", "CCSD(T)": "On restricted Hartree–Fock orbitals with a frozen core, in def2-TZVPP, plus MP2's change on going to def2-QZVPP. It isn't extrapolated to a complete basis. Transition metals' outer s and p shells, and the d shells of Ga to Br and In to I, are correlated in these valence bases with no counterpoise correction, which overbinds their saddles and complexes (by up to 26 kJ/mol, or 39%, in a few tests in MP2).", "thermal_terms": "Ideal gases at 1 bar, of rigid rotors with unscaled harmonic vibrations, each in one conformer. The entropy of modes under about 100 cm⁻¹ is damped by Grimme's formula. All the methods share these terms.", "rates": "Transition-state theory from the free reactants over each saddle, with Eckart's tunnelling. That is in series with their meeting, as hard spheres 5 Å across, and with the products' parting, by detailed balance with such a meeting (or for a single product, with its falling apart at kT/h). They're forward rates, in the limit of high pressure, with any complex in a steady state. An error of 10 kJ/mol changes one eightfold at 300 °C. The shared entropies' error can be tenfold too, and isn't in the spread."}, "known_errors": ["Against measurements on small molecules, ωB97M-V missed three of our five marks. Its reaction enthalpies are off by 7 kJ/mol on average (8%) in 27 cases with no transition metal, which passed, and by 20 (24%) in 14 with one, which missed. Its 16 rates of abstraction are off threefold on average, which passed. Its 12 other rates are off twentyfold, and their changes between like cases by 106%, which missed. The worst are its only two of transition metals: Ti(NMe2)4 with NH3 is ten million times too slow, for no known reason, and Fe(CO)4 with H2, which changes spin, 20,000 times too fast. Its 20 activation energies are off by 7 kJ/mol (42%), which missed. In that order CCSD(T), which lacks that Ti case, is off by 6%, 16%, elevenfold, eightfold and 21%. Four more cases have no calculated rate. Nearly all the rates are of silanes and germanes, and none is of Mo, W, Ru, Rh or Ir, nor of an exchange between centres, a silylation, an addition to an oxo or a transfer of O.", "In 47 random cases with a rate, most of them small, a separate search from other random starts gave one over ten times higher in 1 (2%), by 300,000 times, and over ten times lower in 2.", "DFT refines only the potential's lowest saddle for a stage, unless that fails. "], "molecules": {"WO(CH3O)Cl3": {"spin": "singlet", "reacting_bonds": ["W–Cl 2.30 Å, order 1.10"], "charges_e": ["W +0.73"], "dipole_D": 3.78, "symmetry_number": 1}, "CH3OH": {"spin": "singlet", "reacting_bonds": ["H–O 0.96 Å, order 0.98"], "dipole_D": 1.78, "symmetry_number": 1}, "WO(CH3O)2Cl2": {"spin": "singlet", "reacting_bonds": ["W–O 1.85 Å, order 1.18"], "charges_e": ["W +0.77"], "dipole_D": 3.26, "symmetry_number": 2}, "HCl": {"spin": "singlet", "reacting_bonds": ["H–Cl 1.28 Å, order 0.99"], "dipole_D": 1.26, "symmetry_number": 1}}, "reaction_enthalpy_at_298_K_kJ_mol": {"ωB97M-V": -29.2, "PW6B95-D3(BJ)": -25.2, "PBE0-D3(BJ)": -23.7, "r²SCAN-D4": -29.8, "CCSD(T)": -29.8, "range": "6.1 kJ/mol, 22% of their mean size", "signs": "agree"}, "of_which_zero_point_kJ_mol": -8.7, "reaction_entropy_at_298_K_J_mol_K": -30.5, "ωB97M-V_reaction_free_energy_at_1_bar_kJ_mol": {"100 °C": -17.7, "200 °C": -14.6, "300 °C": -11.6, "400 °C": -8.8}, "paths": [{"whole_spin": "singlet", "tries": 176, "path": "The lowest found. A lower one may exist.", "stages": [{"saddle_between": "the reactants' complex and the products' complex, by descents on the potential, whose saddle is like this one", "imaginary_mode_cm-1": "725i", "enthalpy_over_the_free_reactants_at_298_K_kJ_mol": {"ωB97M-V": -12.8, "PW6B95-D3(BJ)": -7.6, "PBE0-D3(BJ)": -12.3, "r²SCAN-D4": -21.2, "CCSD(T)": -14.4, "range": "13.6 kJ/mol, 100% of their mean size", "signs": "agree"}, "of_which_zero_point_kJ_mol": -8.0, "entropy_at_298_K_J_mol_K": -171.5, "parting": ["W–Cl 2.83 Å, order 0.39", "H–O 1.31 Å, order 0.31"], "forming": ["W–O 1.99 Å, order 0.78", "H–Cl 1.47 Å, order 0.62"], "charge_on_the_first_reactants_atoms_e": -0.09, "structure_Å": "W 0.00 0.00 0.00; C -0.72 -0.27 2.95; H -1.10 0.74 3.16; H -0.12 -0.64 3.80; H -1.56 -0.95 2.75; O 0.11 -0.23 1.81; Cl -2.46 1.34 0.37; Cl -1.45 -1.83 -0.05; Cl 0.78 2.16 0.09; O 1.36 -0.77 -0.60; C -1.14 -0.22 -2.87; H -0.17 -0.61 -3.21; H -1.82 -1.06 -2.67; H -1.56 0.45 -3.63; O -0.94 0.53 -1.67; H -1.93 1.03 -0.97"}], "lowest_complexes_found": [{"what": "the reactants' complex", "enthalpy_over_the_free_reactants_at_298_K_kJ_mol": {"ωB97M-V": -73.9, "PW6B95-D3(BJ)": -68.2, "PBE0-D3(BJ)": -64.3, "r²SCAN-D4": -67.3, "range": "9.6 kJ/mol, 14% of their mean size", "signs": "agree"}, "entropy_at_298_K_J_mol_K": -161.6, "parting": ["W–Cl 2.35 Å, order 0.94", "H–O 0.97 Å, order 0.93"], "forming": ["W–O 2.43 Å, order 0.23", "H–Cl 2.49 Å, order 0.02"], "charge_on_the_first_reactants_atoms_e": -0.15}]}], "rates": {"°C": [100, 200, 300, 400], "log10_rate_constant_cm3_per_molecule_and_s": {"ωB97M-V": [-13.6, -13.8, -13.9, -13.9], "PW6B95-D3(BJ)": [-14.3, -14.4, -14.4, -14.3], "PBE0-D3(BJ)": [-13.7, -13.9, -14.0, -14.0], "r²SCAN-D4": [-12.4, -12.9, -13.1, -13.3], "CCSD(T)": [-13.4, -13.6, -13.8, -13.8], "range": [1.9, 1.5, 1.3, 1.0]}, "ωB97M-V_log10_chance_per_collision": [-4.2, -4.5, -4.6, -4.7], "ωB97M-V_limited_at_300_°C_by": "a saddle", "ωB97M-V_tunnelling_factor_at_the_highest_saddle": [1.0, 1.0, 1.0, 1.0]}, "doubts": ["Some of these results are doubtful; see the notes after them."], "notes_on_the_results": {"doubts": ["Its highest saddle lies below the free reactants in electronic energy, where transition-state theory overstates the rate. No barrier was sought on the way into the complex before it."]}, "run_times": ["search over shapes, conformers and spins, with the learned potential OrbMol-v2, 4 runs (2 to 14 atoms): 10 to 68 s each on 4 vCPUs (AMD EPYC).", "ωB97X-D3(BJ) relaxations and vibrations, and single points in four functionals, in PySCF, 2 runs (10 to 14 atoms): 707 to 1,428 s each on 8 vCPUs (AMD EPYC, Intel Xeon).", "ωB97X-D3(BJ) relaxations and vibrations, and single points in four functionals, in PySCF, 2 runs (2 to 6 atoms): 8 to 31 s each on 4 vCPUs (AMD EPYC).", "search for a reaction's path, with the learned potential OrbMol-v2, 2 runs (16 atoms): 464 to 486 s each on 16 vCPUs (AMD EPYC).", "ωB97X-D3(BJ) saddle search and vibrations, and single points in four functionals, in PySCF (16 atoms): 1,291 s on 16 vCPUs (Intel Xeon).", "ωB97X-D3(BJ) relaxation of a complex, its vibrations, and single points in four functionals, in PySCF (16 atoms): 1,286 s on 16 vCPUs (Intel Xeon).", "CCSD(T) in a triple-zeta basis, and MP2 in that and a quadruple-zeta one, in PySCF, 2 runs (14 to 16 atoms): 4,341 to 6,387 s each on 32 vCPUs (AMD EPYC, Intel Xeon).", "CCSD(T) in a triple-zeta basis, and MP2 in that and a quadruple-zeta one, in PySCF (10 atoms): 1,385 s on 16 vCPUs (Intel Xeon).", "CCSD(T) in a triple-zeta basis, and MP2 in that and a quadruple-zeta one, in PySCF, 2 runs (2 to 6 atoms): 4 to 21 s each on 4 vCPUs (AMD EPYC)."]}